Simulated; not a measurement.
{"reaction": "MoO2F2 + SiH2Cl2 → MoO2(SiHCl2)F + HF", "what": "Silylation in the gas: the SiHCl2 of SiH2Cl2 takes the place of F on Mo, and that leaves with its H.", "about": "One reaction of two uncharged molecules in the gas. The first is a precursor for atomic layer or chemical vapour deposition, a fragment of one or the product of its earlier exchanges, and the other a co-reactant, etchant, by-product or radical that it may meet. Such reactions run where doses overlap, and are only analogues of those on a surface. The reaction was listed by rule, so the same pair may react faster in another way, and its molecules may never have been made. Each is taken as a monomer, though some, such as BH3 and many of Al's, dimerise. Formulas show which atoms are joined, and no multiple bonds.", "method": {"program": "PySCF 2.15.1, in Gaussian basis sets with density fitting. Elements beyond Kr have scalar-relativistic core potentials, and lighter ones no relativity.", "search": "The learned potential OrbMol-v2 searched each molecule's shapes, conformers and spins. It sought the path from random guesses with the bonds half made, and by drawing the free molecules together, and followed each saddle down on both sides. Isomers of one complex are taken to interconvert freely.", "structures": "The lowest few forms of each molecule and the lowest path's saddles were relaxed in ωB97X-D3(BJ), in def2-TZVP with def2-SVP on C and H. So were that path's intermediates, and the reactants' complex and the deepest one where the potential binds them by over 34 kJ/mol, in one whole spin. That functional also gave the harmonic vibrations (by finite differences), the dipoles, the Mayer bond orders and the Hirshfeld charges, whose free atoms are spherical, spin-restricted Hartree–Fock ones.", "energies": "Single points on those structures in def2-TZVPD, with no counterpoise correction. ωB97M-V is the main method, and each molecule has the spin that is lowest in it. Open shells are unrestricted, and so is a singlet saddle, pair's complex or molecule with a partly filled d shell, where ωB97X-D3(BJ) finds that lower. Those states were tested for stability only in that functional, from which the others start. The d⁰ molecules of Cr, Ru and Os were tested too, unless a doubt says otherwise, but are taken as open shells only where all four functionals prefer that by 8 kJ/mol or more, since exact exchange favours it. Other singlet molecules are restricted and untested. r²SCAN has no exact exchange, and usually puts barriers too low. Spin–orbit coupling is left out, but for the levels of free O, OH and halogen atoms, which are from separate first-order PBE0 runs in our DFT code.", "CCSD(T)": "On restricted Hartree–Fock orbitals with a frozen core, in def2-TZVPP, plus MP2's change on going to def2-QZVPP. It isn't extrapolated to a complete basis. Transition metals' outer s and p shells, and the d shells of Ga to Br and In to I, are correlated in these valence bases with no counterpoise correction, which overbinds their saddles and complexes (by up to 26 kJ/mol, or 39%, in a few tests in MP2).", "thermal_terms": "Ideal gases at 1 bar, of rigid rotors with unscaled harmonic vibrations, each in one conformer. The entropy of modes under about 100 cm⁻¹ is damped by Grimme's formula. All the methods share these terms.", "rates": "Transition-state theory from the free reactants over each saddle, with Eckart's tunnelling. That is in series with their meeting, as hard spheres 5 Å across, and with the products' parting, by detailed balance with such a meeting (or for a single product, with its falling apart at kT/h). They're forward rates, in the limit of high pressure, with any complex in a steady state. An error of 10 kJ/mol changes one eightfold at 300 °C. The shared entropies' error can be tenfold too, and isn't in the spread."}, "known_errors": ["Against measurements on small molecules, ωB97M-V missed three of our five marks. Its reaction enthalpies are off by 7 kJ/mol on average (8%) in 27 cases with no transition metal, which passed, and by 20 (24%) in 14 with one, which missed. Its 16 rates of abstraction are off threefold on average, which passed. Its 12 other rates are off twentyfold, and their changes between like cases by 106%, which missed. The worst are its only two of transition metals: Ti(NMe2)4 with NH3 is ten million times too slow, for no known reason, and Fe(CO)4 with H2, which changes spin, 20,000 times too fast. Its 20 activation energies are off by 7 kJ/mol (42%), which missed. In that order CCSD(T), which lacks that Ti case, is off by 6%, 16%, elevenfold, eightfold and 21%. Four more cases have no calculated rate. Nearly all the rates are of silanes and germanes, and none is of Mo, W, Ru, Rh or Ir, nor of an exchange between centres, a silylation, an addition to an oxo or a transfer of O.", "In 47 random cases with a rate, most of them small, a separate search from other random starts gave one over ten times higher in 1 (2%), by 300,000 times, and over ten times lower in 2.", "DFT refines only the potential's lowest saddle for a stage, unless that fails. "], "molecules": {"MoO2F2": {"spin": "singlet", "reacting_bonds": ["Mo–F 1.84 Å, order 0.82"], "charges_e": ["Mo +1.10"], "dipole_D": 0.82, "symmetry_number": 2}, "SiH2Cl2": {"spin": "singlet", "reacting_bonds": ["H–Si 1.47 Å, order 0.94"], "dipole_D": 1.23, "symmetry_number": 2}, "MoO2(SiHCl2)F": {"spin": "singlet", "reacting_bonds": ["Mo–Si 2.54 Å, order 0.90"], "charges_e": ["Mo +0.87"], "dipole_D": 0.84, "symmetry_number": 1}, "HF": {"spin": "singlet", "reacting_bonds": ["H–F 0.93 Å, order 0.97"], "dipole_D": 1.9, "symmetry_number": 1}}, "reaction_enthalpy_at_298_K_kJ_mol": {"ωB97M-V": 115.9, "PW6B95-D3(BJ)": 110.8, "PBE0-D3(BJ)": 105.2, "r²SCAN-D4": 130.6, "CCSD(T)": 107.3, "range": "25.4 kJ/mol, 22% of their mean size", "signs": "agree"}, "of_which_zero_point_kJ_mol": -2.6, "reaction_entropy_at_298_K_J_mol_K": -8.4, "ωB97M-V_reaction_free_energy_at_1_bar_kJ_mol": {"100 °C": 119.9, "200 °C": 121.8, "300 °C": 123.7, "400 °C": 125.7}, "paths": [{"whole_spin": "singlet", "tries": 192, "path": "The lowest found. A lower one may exist.", "stages": [{"saddle_between": "the reactants' complex and the products' complex, by descents in DFT", "imaginary_mode_cm-1": "1038i", "enthalpy_over_the_free_reactants_at_298_K_kJ_mol": {"ωB97M-V": 178.7, "PW6B95-D3(BJ)": 170.7, "PBE0-D3(BJ)": 157.2, "r²SCAN-D4": 160.6, "CCSD(T)": 170.6, "range": "21.5 kJ/mol, 13% of their mean size", "signs": "agree"}, "of_which_zero_point_kJ_mol": -4.2, "entropy_at_298_K_J_mol_K": -158.4, "parting": ["Mo–F 2.11 Å, order 0.39", "H–Si 1.86 Å, order 0.28"], "forming": ["Mo–Si 2.74 Å, order 0.62", "H–F 1.16 Å, order 0.44"], "other_bonds_between_the_two": ["Mo–H 1.94 Å, order 0.21"], "charge_on_the_first_reactants_atoms_e": -0.09, "structure_Å": "Mo 0.00 0.00 0.00; F -1.18 1.23 0.72; F 0.82 1.75 -0.87; O 0.79 -0.79 1.23; O -0.85 -1.13 -0.87; Cl 3.95 -0.30 -1.06; Si 2.07 -0.91 -1.55; H 1.36 0.76 -1.16; H 1.90 -2.31 -1.13; Cl 1.78 -0.76 -3.56"}], "lowest_complexes_found": [{"what": "the products' complex", "enthalpy_over_the_free_reactants_at_298_K_kJ_mol": {"ωB97M-V": 82.4, "PW6B95-D3(BJ)": 80.0, "PBE0-D3(BJ)": 73.9, "r²SCAN-D4": 91.3, "range": "17.4 kJ/mol, 21% of their mean size", "signs": "agree"}, "entropy_at_298_K_J_mol_K": -144.6, "parting": ["Mo–F 2.46 Å, order 0.19", "H–Si 2.78 Å, order 0.00"], "forming": ["Mo–Si 2.55 Å, order 0.90", "H–F 0.95 Å, order 0.87"], "charge_on_the_first_reactants_atoms_e": -0.18}]}], "rates": {"°C": [100, 200, 300, 400], "log10_rate_constant_cm3_per_molecule_and_s": {"ωB97M-V": [-39.5, -34.2, -30.8, -28.3], "PW6B95-D3(BJ)": [-38.4, -33.4, -30.1, -27.7], "PBE0-D3(BJ)": [-36.5, -31.9, -28.8, -26.6], "r²SCAN-D4": [-37.0, -32.3, -29.1, -26.9], "CCSD(T)": [-38.4, -33.3, -30.0, -27.7], "range": [3.0, 2.3, 2.0, 1.7]}, "ωB97M-V_log10_chance_per_collision": [-29.9, -24.7, -21.3, -18.9], "ωB97M-V_limited_at_300_°C_by": "a saddle", "ωB97M-V_tunnelling_factor_at_the_highest_saddle": [2.1, 1.6, 1.4, 1.2]}, "doubts": ["Some of these results are doubtful; see the notes after them."], "notes_on_the_results": {"doubts": ["In ωB97X-D3(BJ) MoO2(SiHCl2)F has a singlet form at least 34 kJ/mol lower, in which a new Si–O bond has formed, so it may not last."]}, "run_times": ["search over shapes, conformers and spins, with the learned potential OrbMol-v2, 4 runs (2 to 8 atoms): 12 to 30 s each on 4 vCPUs (AMD EPYC, Intel Xeon).", "ωB97X-D3(BJ) relaxations and vibrations, and single points in four functionals, in PySCF, 2 runs (5 to 8 atoms): 117 to 768 s each on 8 vCPUs (AMD EPYC).", "ωB97X-D3(BJ) relaxations and vibrations, and single points in four functionals, in PySCF, 2 runs (2 to 5 atoms): 10 to 66 s each on 4 vCPUs (AMD EPYC).", "search for a reaction's path, with the learned potential OrbMol-v2, 2 runs (10 atoms): 241 to 398 s each on 16 vCPUs (AMD EPYC).", "ωB97X-D3(BJ) saddle search and vibrations, and single points in four functionals, in PySCF (10 atoms): 2,463 s on 8 vCPUs (AMD EPYC).", "ωB97X-D3(BJ) relaxation of a complex, its vibrations, and single points in four functionals, in PySCF (10 atoms): 790 s on 8 vCPUs (AMD EPYC).", "CCSD(T) in a triple-zeta basis, and MP2 in that and a quadruple-zeta one, in PySCF, 2 runs (8 to 10 atoms): 1,112 to 2,393 s each on 16 vCPUs (AMD EPYC, Intel Xeon).", "CCSD(T) in a triple-zeta basis, and MP2 in that and a quadruple-zeta one, in PySCF (5 atoms): 209 s on 8 vCPUs (AMD EPYC).", "CCSD(T) in a triple-zeta basis, and MP2 in that and a quadruple-zeta one, in PySCF, 2 runs (2 to 5 atoms): 4 to 63 s each on 4 vCPUs (AMD EPYC)."]}